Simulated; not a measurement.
{"reaction": "MoI4 + HCl → MoClI3 + HI", "what": "Protolysis in the gas: the Cl of HCl takes the place of I on Mo, and that leaves with its H.", "about": "One reaction of two uncharged molecules in the gas. The first is a precursor for atomic layer or chemical vapour deposition, a fragment of one or the product of its earlier exchanges, and the other a co-reactant, etchant, by-product or radical that it may meet. Such reactions run where doses overlap, and are only analogues of those on a surface. The reaction was listed by rule, so the same pair may react faster in another way, and its molecules may never have been made. Each is taken as a monomer, though some, such as BH3 and many of Al's, dimerise. Formulas show which atoms are joined, and no multiple bonds.", "method": {"program": "PySCF 2.15.1, in Gaussian basis sets with density fitting. Elements beyond Kr have scalar-relativistic core potentials, and lighter ones no relativity.", "search": "The learned potential OrbMol-v2 searched each molecule's shapes, conformers and spins. It sought the path from random guesses with the bonds half made, and by drawing the free molecules together, and followed each saddle down on both sides. Isomers of one complex are taken to interconvert freely.", "structures": "The lowest few forms of each molecule and the lowest path's saddles were relaxed in ωB97X-D3(BJ), in def2-TZVP with def2-SVP on C and H. So were that path's intermediates, and the reactants' complex and the deepest one where the potential binds them by over 34 kJ/mol, in one whole spin. That functional also gave the harmonic vibrations (by finite differences), the dipoles, the Mayer bond orders and the Hirshfeld charges, whose free atoms are spherical, spin-restricted Hartree–Fock ones.", "energies": "Single points on those structures in def2-TZVPD, with no counterpoise correction. ωB97M-V is the main method, and each molecule has the spin that is lowest in it. Open shells are unrestricted, and so is a singlet saddle, pair's complex or molecule with a partly filled d shell, where ωB97X-D3(BJ) finds that lower. Those states were tested for stability only in that functional, from which the others start. The d⁰ molecules of Cr, Ru and Os were tested too, unless a doubt says otherwise, but are taken as open shells only where all four functionals prefer that by 8 kJ/mol or more, since exact exchange favours it. Other singlet molecules are restricted and untested. r²SCAN has no exact exchange, and usually puts barriers too low. Spin–orbit coupling is left out, but for the levels of free O, OH and halogen atoms, which are from separate first-order PBE0 runs in our DFT code.", "CCSD(T)": "On restricted Hartree–Fock orbitals with a frozen core, in def2-TZVPP, plus MP2's change on going to def2-QZVPP. It isn't extrapolated to a complete basis. Transition metals' outer s and p shells, and the d shells of Ga to Br and In to I, are correlated in these valence bases with no counterpoise correction, which overbinds their saddles and complexes (by up to 26 kJ/mol, or 39%, in a few tests in MP2).", "thermal_terms": "Ideal gases at 1 bar, of rigid rotors with unscaled harmonic vibrations, each in one conformer. The entropy of modes under about 100 cm⁻¹ is damped by Grimme's formula. All the methods share these terms.", "rates": "Transition-state theory from the free reactants over each saddle, with Eckart's tunnelling. That is in series with their meeting, as hard spheres 5 Å across, and with the products' parting, by detailed balance with such a meeting (or for a single product, with its falling apart at kT/h). They're forward rates, in the limit of high pressure, with any complex in a steady state. An error of 10 kJ/mol changes one eightfold at 300 °C. The shared entropies' error can be tenfold too, and isn't in the spread."}, "known_errors": ["Against measurements on small molecules, ωB97M-V missed three of our five marks. Its reaction enthalpies are off by 7 kJ/mol on average (8%) in 27 cases with no transition metal, which passed, and by 20 (24%) in 14 with one, which missed. Its 16 rates of abstraction are off threefold on average, which passed. Its 12 other rates are off twentyfold, and their changes between like cases by 106%, which missed. The worst are its only two of transition metals: Ti(NMe2)4 with NH3 is ten million times too slow, for no known reason, and Fe(CO)4 with H2, which changes spin, 20,000 times too fast. Its 20 activation energies are off by 7 kJ/mol (42%), which missed. In that order CCSD(T), which lacks that Ti case, is off by 6%, 16%, elevenfold, eightfold and 21%. Four more cases have no calculated rate. Nearly all the rates are of silanes and germanes, and none is of Mo, W, Ru, Rh or Ir, nor of an exchange between centres, a silylation, an addition to an oxo or a transfer of O.", "In 47 random cases with a rate, most of them small, a separate search from other random starts gave one over ten times higher in 1 (2%), by 300,000 times, and over ten times lower in 2.", "DFT refines only the potential's lowest saddle for a stage, unless that fails. "], "molecules": {"MoI4": {"spin": "triplet", "other_spins_over_it_kJ_mol": {"singlet, as one determinant that mixes spins (⟨S²⟩ is 1.01 in ωB97M-V), so the pure spin's gap can be twice this": {"ωB97M-V": 33.4, "PW6B95-D3(BJ)": 30.6, "PBE0-D3(BJ)": 33.5, "r²SCAN-D4": 39.8}}, "reacting_bonds": ["Mo–I 2.53 Å, order 1.28"], "charges_e": ["Mo +0.34"], "dipole_D": 0.0, "symmetry_number": 12}, "HCl": {"spin": "singlet", "reacting_bonds": ["H–Cl 1.28 Å, order 0.99"], "dipole_D": 1.26, "symmetry_number": 1}, "MoClI3": {"spin": "triplet", "other_spins_over_it_kJ_mol": {"singlet, as one determinant that mixes spins (⟨S²⟩ is 1.01 in ωB97M-V), so the pure spin's gap can be twice this": {"ωB97M-V": 33.5, "PW6B95-D3(BJ)": 30.8, "PBE0-D3(BJ)": 33.7, "r²SCAN-D4": 40.0}}, "reacting_bonds": ["Mo–Cl 2.22 Å, order 1.13"], "charges_e": ["Mo +0.41"], "dipole_D": 0.52, "symmetry_number": 3}, "HI": {"spin": "singlet", "reacting_bonds": ["H–I 1.61 Å, order 0.99"], "dipole_D": 0.51, "symmetry_number": 1}}, "reaction_enthalpy_at_298_K_kJ_mol": {"ωB97M-V": 3.5, "PW6B95-D3(BJ)": 11.7, "PBE0-D3(BJ)": 11.1, "r²SCAN-D4": 6.0, "CCSD(T)": 17.1, "range": "13.6 kJ/mol, 138% of their mean size", "signs": "agree"}, "of_which_zero_point_kJ_mol": -2.1, "reaction_entropy_at_298_K_J_mol_K": 18.3, "ωB97M-V_reaction_free_energy_at_1_bar_kJ_mol": {"100 °C": -3.5, "200 °C": -5.6, "300 °C": -7.7, "400 °C": -9.9}, "paths": [{"whole_spin": "triplet", "tries": 192, "path": "The lowest found. A lower one may exist.", "stages": [{"saddle_between": "the reactants' complex and the products' complex, by descents in DFT", "imaginary_mode_cm-1": "324i", "enthalpy_over_the_free_reactants_at_298_K_kJ_mol": {"ωB97M-V": 46.0, "PW6B95-D3(BJ)": 42.6, "PBE0-D3(BJ)": 34.4, "r²SCAN-D4": 39.3, "CCSD(T)": 46.2, "range": "11.8 kJ/mol, 28% of their mean size", "signs": "agree"}, "of_which_zero_point_kJ_mol": -3.0, "entropy_at_298_K_J_mol_K": -135.3, "parting": ["Mo–I 2.77 Å, order 0.76", "H–Cl 1.46 Å, order 0.57"], "forming": ["Mo–Cl 2.42 Å, order 0.67", "H–I 2.00 Å, order 0.37"], "charge_on_the_first_reactants_atoms_e": -0.09, "spin_on_them": 1.98, "structure_Å": "Mo 0.00 0.00 0.00; I 2.38 1.28 0.62; I 0.39 -1.75 1.78; I -1.97 -1.21 -1.18; I -1.36 1.90 0.97; Cl 1.13 0.07 -2.14; H 2.11 0.73 -1.29"}]}], "rates": {"°C": [100, 200, 300, 400], "log10_rate_constant_cm3_per_molecule_and_s": {"ωB97M-V": [-19.9, -18.4, -17.3, -16.6], "PW6B95-D3(BJ)": [-19.4, -18.0, -17.0, -16.3], "PBE0-D3(BJ)": [-18.3, -17.1, -16.3, -15.7], "r²SCAN-D4": [-19.0, -17.6, -16.7, -16.0], "CCSD(T)": [-19.9, -18.4, -17.3, -16.6], "range": [1.6, 1.3, 1.0, 0.9]}, "ωB97M-V_log10_chance_per_collision": [-10.5, -9.0, -8.0, -7.3], "ωB97M-V_limited_at_300_°C_by": "a saddle", "ωB97M-V_tunnelling_factor_at_the_highest_saddle": [1.1, 1.0, 1.0, 1.0]}, "doubts": ["Some of these results are doubtful; see the notes after them."], "notes_on_the_results": {"doubts": ["On the potential the triplet saddle's descent towards the reactants stops in a strained form, about 43 kJ/mol over them. The way between the two wasn't sought, so the barrier may be higher."]}, "run_times": ["search over shapes, conformers and spins, with the learned potential OrbMol-v2, 4 runs (2 to 5 atoms): 7 to 23 s each on 4 vCPUs (AMD EPYC, Intel Xeon).", "ωB97X-D3(BJ) relaxations and vibrations, and single points in four functionals, in PySCF, 2 runs (5 atoms): 3,491 to 7,653 s each on 16 vCPUs (AMD EPYC).", "ωB97X-D3(BJ) relaxations and vibrations, and single points in four functionals, in PySCF, 2 runs (2 atoms): 8 to 11 s each on 4 vCPUs (AMD EPYC).", "search for a reaction's path, with the learned potential OrbMol-v2, 2 runs (7 atoms): 122 to 202 s each on 16 vCPUs (AMD EPYC).", "ωB97X-D3(BJ) saddle search and vibrations, and single points in four functionals, in PySCF (7 atoms): 5,428 s on 8 vCPUs (AMD EPYC).", "CCSD(T) in a triple-zeta basis, and MP2 in that and a quadruple-zeta one, in PySCF, 2 runs (5 to 7 atoms): 5,067 to 16,124 s each on 32 vCPUs (AMD EPYC, Intel Xeon).", "CCSD(T) in a triple-zeta basis, and MP2 in that and a quadruple-zeta one, in PySCF, 2 runs (2 atoms): 4 to 5 s each on 4 vCPUs (AMD EPYC).", "CCSD(T) in a triple-zeta basis, and MP2 in that and a quadruple-zeta one, in PySCF (5 atoms): 7,544 s on 16 vCPUs (AMD EPYC)."]}